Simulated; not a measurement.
{"material": "amorphous Ge₂₉Sb₉S₆₂", "family": "chalcogenide glasses", "design": {"Ge": 29, "As": 0, "Sb": 9, "Si": 0, "Ga": 0, "chalcogens": {"S": 100}}, "nominal_atomic_percent": {"Ge": 29, "Sb": 9, "S": 62.0}, "method": "One small cell of this glass, which a learned potential quenched from the melt. r²SCAN-D3 in the DFT code relaxed the atoms without spin, in a cell whose volume the potential had set, and HSE06 was run on the result. A gap lies between a cell's highest filled and lowest empty levels at Γ. The gap without tail states leaves about four orbitals per hundred atoms out of each band. The formation energy is from the elements' crystals, with no correction. The quench is many orders of magnitude faster than any real melt's, and the glass has no hydrogen or pores, so a deposited film may be denser or lighter. This composition may crystallise or unmix when it is really melted. In tests r²SCAN-D3 lowered the potential's resting cells by 20 to 75 meV/atom, so the potential's structures are approximate.", "check_against_measurements": "None of these values has been checked against measurements.", "atoms_in_the_cell": {"Ge": 23, "S": 49, "Sb": 8}, "shows_crystalline_order": false, "formation_energy_ev_per_atom": -0.243, "r2scan_gap_ev": 0.363, "r2scan_gap_without_tail_states_ev": 2.077, "hse06_gap_ev": 0.535, "hse06_gap_without_tail_states_ev": 2.611, "relaxation": {"converged": true, "steps": 14, "energy_change_ev": -2.13, "largest_force_left_ev_per_angstrom": 0.046}, "structure_from_the_learned_potential": {"cubic_cell_side_angstrom": 13.087, "positions_angstrom": {"Ge": [[8.247, 3.583, 7.66], [2.751, 11.536, 5.256], [5.558, 0.334, 1.82], [8.976, 11.401, 7.352], [11.765, 11.749, 12.057], [12.553, 5.196, 1.881], [3.922, 8.501, 3.446], [7.376, 0.952, 9.006], [4.074, 10.599, 0.816], [1.528, 8.966, 6.96], [10.853, 2.057, 11.555], [6.42, 2.612, 3.498], [5.503, 7.396, 12.389], [8.885, 6.568, 12.022], [12.196, 5.436, 11.356], [11.795, 8.238, 0.114], [0.929, 1.334, 4.701], [6.964, 5.085, 4.942], [8.871, 13.065, 0.411], [1.811, 3.388, 9.951], [6.875, 6.634, 1.739], [0.636, 3.78, 4.252], [4.759, 3.282, 11.073]], "S": [[12.783, 0.92, 6.545], [5.778, 2.504, 1.366], [6.413, 0.384, 3.929], [2.734, 10.795, 7.38], [3.744, 8.139, 11.296], [2.542, 9.2, 1.708], [0.265, 7.252, 11.92], [6.504, 10.528, 10.721], [10.167, 5.613, 10.472], [0.785, 10.972, 4.331], [3.721, 3.967, 9.015], [11.751, 7.272, 2.128], [0.014, 4.593, 9.498], [9.551, 11.832, 11.758], [12.6, 10.307, 0.479], [0.517, 4.842, 6.226], [12.344, 0.682, 12.806], [12.65, 11.389, 10.031], [2.446, 3.283, 12.146], [7.055, 7.081, 3.925], [6.749, 11.326, 7.134], [10.034, 11.27, 5.383], [9.807, 0.192, 8.318], [9.94, 12.673, 2.327], [3.419, 12.731, 1.6], [11.603, 3.913, 3.44], [4.543, 10.59, 4.352], [7.392, 5.57, 7.078], [5.054, 3.955, 4.643], [1.582, 4.98, 2.544], [6.639, 8.676, 0.756], [6.789, 12.176, 0.459], [10.403, 3.578, 7.113], [1.267, 1.271, 9.566], [8.353, 3.642, 3.908], [7.982, 3.093, 9.817], [8.645, 5.511, 0.9], [3.012, 0.677, 5.326], [6.956, 6.644, 10.851], [9.061, 2.125, 13.085], [12.458, 9.499, 7.027], [1.915, 7.924, 4.958], [2.102, 7.33, 8.329], [4.987, 5.82, 0.843], [12.048, 4.028, 13.073], [7.084, 1.872, 6.84], [4.644, 0.944, 10.849], [9.776, 8.602, 12.32], [9.249, 9.591, 8.669]], "Sb": [[11.925, 9.132, 9.393], [0.571, 12.712, 2.657], [2.343, 0.732, 11.716], [4.092, 10.567, 11.132], [6.682, 9.332, 8.606], [10.417, 1.338, 6.062], [8.357, 11.297, 3.569], [2.702, 5.929, 6.38]]}}, "structure_relaxed_by_dft": {"cubic_cell_side_angstrom": 13.087, "positions_angstrom": {"Ge": [[7.845, 3.374, 7.661], [2.668, 11.616, 4.901], [5.383, 0.473, 1.643], [8.945, 11.1, 7.261], [11.738, 11.734, 12.003], [12.65, 5.317, 2.133], [3.687, 8.244, 3.41], [7.152, 0.68, 9.042], [4.104, 10.583, 1.369], [1.522, 9.059, 6.896], [10.924, 2.24, 11.818], [6.141, 2.737, 3.317], [5.69, 7.459, 12.565], [9.028, 6.556, 12.183], [12.356, 5.461, 11.499], [11.899, 8.322, 0.239], [0.726, 1.31, 4.563], [6.875, 5.123, 4.933], [8.876, 13.078, 0.546], [2.035, 3.495, 9.978], [7.087, 6.753, 1.881], [0.762, 3.785, 4.402], [5.259, 3.342, 10.908]], "S": [[12.605, 1.122, 6.458], [5.647, 2.626, 1.155], [6.013, 0.591, 3.808], [2.889, 10.801, 6.995], [3.922, 8.079, 11.454], [2.431, 9.028, 1.689], [0.328, 7.332, 12.023], [6.798, 10.304, 10.73], [10.266, 5.454, 10.702], [0.697, 11.008, 4.085], [3.839, 4.447, 9.157], [11.89, 7.411, 2.266], [0.139, 4.672, 9.644], [9.529, 11.878, 11.851], [12.553, 10.423, 0.575], [1.04, 4.552, 6.503], [12.534, 0.622, 12.568], [12.572, 11.245, 10.01], [2.443, 3.007, 12.126], [7.274, 7.138, 4.062], [6.708, 11.223, 7.111], [9.92, 10.804, 5.279], [9.792, 12.991, 8.143], [9.756, 12.77, 2.596], [3.279, 12.911, 1.337], [11.688, 4.223, 3.794], [4.469, 10.616, 3.88], [7.089, 5.436, 7.106], [4.878, 4.252, 4.39], [1.702, 5.006, 2.722], [6.869, 8.749, 0.907], [6.807, 12.203, 0.525], [10.022, 3.349, 7.199], [1.604, 1.497, 9.137], [8.126, 3.601, 3.894], [7.635, 3.032, 9.852], [8.84, 5.579, 1.094], [2.828, 0.735, 5.164], [7.13, 6.653, 11.03], [9.097, 2.127, 0.137], [12.486, 9.661, 6.935], [1.768, 7.821, 5.029], [2.124, 7.573, 8.425], [5.191, 5.901, 1.028], [12.265, 4.119, 0.207], [6.724, 1.651, 6.902], [4.963, 0.987, 10.645], [9.914, 8.603, 12.375], [9.37, 9.43, 8.683]], "Sb": [[11.75, 9.05, 9.183], [0.154, 12.78, 2.516], [2.567, 0.682, 11.255], [4.399, 10.427, 10.695], [6.044, 9.349, 8.612], [10.186, 1.185, 6.027], [8.372, 10.92, 3.369], [2.92, 6.091, 6.596]]}}, "run_times": ["a learned potential's quench at 0.5 K/ps in LAMMPS, 4 melts to a run, 4 runs (400 atoms): 6,860 to 7,978 s each on 4 vCPUs (AMD EPYC).", "a learned potential's quench of 6 small cells in LAMMPS (81 atoms): 274 s on 4 vCPUs (AMD EPYC).", "r²SCAN-D3 relaxation, 6 runs (78 to 81 atoms): 73 to 185 s each on 16 vCPUs (AMD EPYC, Intel Xeon).", "r²SCAN-D3 single point, 6 runs (78 to 81 atoms): 6 to 14 s each on 16 vCPUs (AMD EPYC, Intel Xeon).", "HSE06 single point, 6 runs (78 to 81 atoms): 16 to 42 s each on 16 vCPUs (AMD EPYC, Intel Xeon)."]}